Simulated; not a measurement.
{"subject": "a clean grain boundary", "material": "WSi2 (C11b)", "boundary": "(201)[010] symmetric tilt boundary", "method": "Plane-wave PAW DFT in our DFT code, at 0 K, without vibrations or spin–orbit coupling. The cell is a periodic bicrystal of 102 atoms, with two equivalent boundaries about 14 Å apart. r²SCAN relaxed its atoms (to 0.01 eV/Å, from a shaken start in place of the program's test for saddles) and its third vector, with the other two held at r²SCAN's bulk lattice. The boundary's energy is the bicrystal's excess over the perfect crystal, on the same k-points in the plane. The work of separation is the energy to part one boundary into two faces in the same repeat, so it has no plastic work and no larger reconstruction. The faces are as the cut leaves them, and may keep part of the boundary. r²SCAN relaxed the faces on a coarser mesh, and their energy is on the bicrystal's. The values in PBEsol and RPBE are single points on r²SCAN's structures, scaled evenly to each method's own bulk volume. The bicrystal's mesh has 72 k-points, a Gaussian smearing of 0.15 eV is extrapolated to none, and the smooth cutoff's middle is 450 eV in r²SCAN, 450 eV in PBEsol and 450 eV in RPBE. The search for lower electronic states was on for these energies.", "search": "Potentials only proposed the structures. 1,254 trials, many with annealing, varied the grains' slide and the boundary's number of atoms, in repeats of up to 2 coincidence cells, at the crystal's own composition. Most ran on the learned potential NEP89, and the learned potential PET-MAD ranked the best. The first two searches, which were independent, ended on the same energy. r²SCAN relaxed 5 candidates, and this is the lowest that ended soundly, or the simplest within 0.003 J/m² plus 0.7% of it. The cut is the weakest that the potential found among 71 flat and wavy ones, with the two weakest compared in r²SCAN.", "lab_check": "Our energies of conducting compounds' boundaries have no lab check, as we found no usable measurement.", "our_tests": "These are of samples from all our crystals. Of 62 boundaries searched again, about three times as long and from other seeds, 4 fell by 3 to 5% in energy and no other by over 1%. In 30, grains 1.7 times as thick changed the energy by 1.3% on average (at most 6.5%), and the excess volume by 0.03 Å (10% of its mean). Relaxing 13 again, with no symmetry and the program's own tolerances and test for saddles, left 12 within 0.5%, while one grain of the other transformed. On six, VASP's r²SCAN was within 3% of our DFT code's in the work of separation, and in the energy within 4%, or 0.003 J/m² for a twin of 0.02.", "doubts": ["Its work of separation is an upper bound, as a larger repeat or a further search may find a weaker cut.", "Some of these results are doubtful; see the notes after them."], "geometry": {"relation": "The upper grain is the lower one turned by 180° about the boundary's normal.", "disorientation_deg": 23, "lower_grain's_directions": {"x": "[010]", "y": "[-102]"}, "r²SCAN_lattice_constants_A": [3.212, 3.212, 7.804], "in_series": ["symmetric tilt about [010], at 157° (the tilt angle, which is 0° on (001))", "twins by 180° about the boundary's normal"]}, "boundary_energy_J_m2": {"r²SCAN": 2.147, "PBEsol": 2.122, "RPBE": 1.906}, "work_of_separation_J_m2": {"r²SCAN": 3.55, "PBEsol": 3.88, "RPBE": 3.03}, "agreement": "The methods agree on the sign of the boundary's energy, and span 11% of r²SCAN's value. The methods agree on the sign of the work of separation, and span 24% of r²SCAN's value.", "r²SCAN_form": {"about": "A bond joins unlike atoms within 3.27 Å, so any between like atoms go uncounted. An atom is disturbed if its nearest shells, of twelve or more atoms, lie, as a root mean square, over a tenth of the shortest bond from their places in either grain. A hole's radius is the distance from its middle to the nearest nucleus. Counts are for one boundary.", "excess_volume_A3_per_A2": 0.34, "repeat_in_coincidence_cells": 1, "repeat's_area_A2": 51.2, "the_boundary's_plane_is": "a mirror", "disturbed_atoms_per_nm2": 33.2, "net_bonds_missing_per_nm2": 9.8, "bonds_cut_in_separation_per_nm2": 23.4, "shortest_distances_A": {"bicrystal": {"Si–Si": 2.38, "Si–W": 2.51, "W–W": 2.52}, "bulk": {"Si–Si": 2.58, "Si–W": 2.61, "W–W": 3.21}}, "roomiest_hole's_radius_A": {"bicrystal": 2.26, "bulk": 1.74}}, "r²SCAN_sites": {"about": "The 12 most disturbed of the boundary's unlike sites, and then the bulk's.", "columns": ["element", "height_over_the_boundary_A", "in_each_repeat", "bonds", "shortest_bond_A", "mean_bond_A", "voronoi_volume_A3", "bader_charge_e"], "rows": [["Si", 0.0, 1, 4, 2.75, 2.89, 18.6, -0.06], ["Si", 1.19, 2, 3, 2.55, 2.62, 14.6, -0.04], ["Si", 0.0, 1, 6, 2.79, 2.81, 17.1, -0.12], ["W", 2.53, 2, 9, 2.55, 2.59, 14.2, 0.16], ["Si", 0.0, 1, 4, 2.57, 2.57, 13.3, -0.12], ["W", 1.26, 2, 8, 2.51, 2.58, 13.7, 0.08], ["Si", 0.0, 1, 5, 2.52, 2.52, 12.6, -0.01], ["W", 0.0, 1, 11, 2.54, 2.75, 15.1, 0.25], ["Si", 1.95, 2, 5, 2.62, 2.68, 14.6, -0.15], ["Si", 2.3, 2, 5, 2.51, 2.58, 14.2, -0.09], ["Si", 3.77, 2, 5, 2.55, 2.6, 13.5, -0.07], ["Si", 1.59, 2, 5, 2.57, 2.62, 13.1, -0.05], ["W", "bulk", null, 10, 2.61, 2.61, 13.4, 0.1], ["Si", "bulk", null, 5, 2.61, 2.61, 13.4, -0.05]]}, "r²SCAN_other_forms": [{"repeat_in_coincidence_cells": 1, "boundary_energy_J_m2": 2.195, "excess_volume_A3_per_A2": 0.42}, {"repeat_in_coincidence_cells": 1, "boundary_energy_J_m2": 2.33, "excess_volume_A3_per_A2": 0.43}], "r²SCAN_structure": {"about": "The relaxed bicrystal, in Cartesian Å. One boundary lies at z = 13.71, and the other at about 0.", "cell": [[3.212, 0.0, 0.0], [0.0, 15.934, 0.0], [0.0, 0.0, 27.421]], "atoms": ["Si 2.41 5.75 0.00", "Si 2.41 12.54 0.00", "Si 2.41 9.92 0.00", "Si 0.80 0.65 0.00", "W 0.80 3.19 0.00", "Si 0.80 8.30 1.19", "W 2.41 15.11 1.26", "Si 2.41 1.77 1.59", "W 0.80 11.01 1.68", "Si 2.41 4.29 1.95", "Si 0.80 13.48 2.30", "W 2.41 6.84 2.53", "Si 0.80 0.18 2.95", "Si 2.41 9.40 2.98", "W 0.80 2.74 3.34", "Si 2.41 11.91 3.56", "Si 0.80 5.29 3.77", "W 2.41 14.49 4.18", "Si 0.80 7.80 4.30", "Si 2.41 1.15 4.69", "W 0.80 10.34 4.88", "Si 2.41 3.70 5.15", "Si 0.80 12.87 5.41", "W 2.41 6.22 5.66", "Si 0.80 15.44 5.96", "Si 2.41 8.76 6.20", "W 0.80 2.10 6.47", "Si 2.41 11.27 6.72", "Si 0.80 4.66 6.99", "W 2.41 13.84 7.24", "Si 0.80 7.17 7.51", "Si 2.41 0.49 7.75", "W 0.80 9.71 8.05", "Si 2.41 3.06 8.30", "Si 0.80 12.24 8.56", "W 2.41 5.59 8.83", "Si 0.80 14.78 9.02", "Si 2.41 8.13 9.41", "W 0.80 1.44 9.53", "Si 2.41 10.65 9.94", "Si 0.80 4.02 10.15", "W 2.41 13.19 10.37", "Si 0.80 6.54 10.73", "Si 2.41 15.75 10.76", "W 0.80 9.09 11.18", "Si 2.41 2.46 11.41", "Si 0.80 11.65 11.76", "W 2.41 4.93 12.03", "Si 0.80 14.17 12.13", "W 0.80 0.83 12.45", "Si 2.41 7.63 12.52", "Si 0.80 10.18 13.71", "Si 0.80 3.39 13.71", "Si 0.80 6.01 13.71", "Si 2.41 15.28 13.71", "W 2.41 12.75 13.71", "Si 2.41 7.63 14.90", "W 0.80 0.83 14.97", "Si 0.80 14.17 15.30", "W 2.41 4.93 15.39", "Si 0.80 11.65 15.66", "Si 2.41 2.46 16.01", "W 0.80 9.09 16.24", "Si 2.41 15.75 16.66", "Si 0.80 6.54 16.69", "W 2.41 13.19 17.05", "Si 0.80 4.02 17.27", "Si 2.41 10.65 17.48", "W 0.80 1.44 17.89", "Si 2.41 8.13 18.01", "Si 0.80 14.78 18.40", "W 2.41 5.59 18.59", "Si 0.80 12.24 18.86", "Si 2.41 3.06 19.12", "W 0.80 9.71 19.37", "Si 2.41 0.49 19.67", "Si 0.80 7.17 19.91", "W 2.41 13.84 20.18", "Si 0.80 4.66 20.43", "Si 2.41 11.27 20.70", "W 0.80 2.10 20.95", "Si 2.41 8.76 21.22", "Si 0.80 15.44 21.46", "W 2.41 6.22 21.76", "Si 0.80 12.87 22.01", "Si 2.41 3.70 22.27", "W 0.80 10.34 22.54", "Si 2.41 1.15 22.73", "Si 0.80 7.80 23.12", "W 2.41 14.49 23.24", "Si 0.80 5.29 23.65", "Si 2.41 11.91 23.86", "W 0.80 2.74 24.08", "Si 2.41 9.40 24.44", "Si 0.80 0.18 24.47", "W 2.41 6.84 24.89", "Si 0.80 13.48 25.12", "Si 2.41 4.29 25.47", "W 0.80 11.01 25.74", "Si 2.41 1.77 25.84", "W 2.41 15.11 26.16", "Si 0.80 8.30 26.23"]}, "notes_on_the_results": {"doubts": ["Few or none of the search's random starts led straight to this form, so a lower one may well exist."]}, "run_times": ["search for the boundary's low forms, on the learned potential NEP89 (in LAMMPS) and the learned potential PET-MAD, 2 runs: 1,022 to 1,110 s each on 16 vCPUs (AMD EPYC).", "r²SCAN relaxation of the bulk, in our DFT code (3 atoms): 136 s on 16 vCPUs (AMD EPYC).", "r²SCAN relaxation of one form of the boundary, with single points of it and of the perfect crystal, in our DFT code, 4 runs (102 atoms): 256 to 358 s each on 16 vCPUs (AMD EPYC).", "r²SCAN relaxation of one form of the boundary, with single points of it and of the perfect crystal, in our DFT code (198 atoms): 459 s on 32 vCPUs (AMD EPYC).", "r²SCAN single points of the bicrystal and the perfect crystal, in our DFT code, 3 runs (102 atoms): 336 to 437 s each on 32 vCPUs (AMD EPYC).", "search for the weakest cut, on the learned potential PET-MAD (102 atoms): 96 s on 16 vCPUs (AMD EPYC).", "r²SCAN relaxation and single point of the cleaved cell, in our DFT code, 2 runs (102 atoms): 636 to 986 s each on 32 vCPUs (AMD EPYC).", "PBEsol relaxation of the bulk, in our DFT code (3 atoms): 106 s on 16 vCPUs (AMD EPYC).", "PBEsol single points of the bicrystal and the perfect crystal, in our DFT code (102 atoms): 261 s on 16 vCPUs (AMD EPYC).", "PBEsol single point of the cleaved cell, in our DFT code (102 atoms): 197 s on 32 vCPUs (AMD EPYC).", "RPBE relaxation of the bulk, in our DFT code (3 atoms): 105 s on 16 vCPUs (AMD EPYC).", "RPBE single points of the bicrystal and the perfect crystal, in our DFT code (102 atoms): 372 s on 16 vCPUs (AMD EPYC).", "RPBE single point of the cleaved cell, in our DFT code (102 atoms): 330 s on 32 vCPUs (Intel Xeon)."]}